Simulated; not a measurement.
{"subject": "Diffusion of Cl in place of Ni, with one Ni vacancy, along the Σ7 (321)[-111] symmetric tilt boundary of NiAl (CsCl type)", "series": ["Vacancies, alone or with a guest, diffusing along the Σ7 (321)[-111] symmetric tilt boundary of NiAl (CsCl type), in which the moving element changes", "Diffusion of Cl in place of Ni, with one Ni vacancy, along grain boundaries of NiAl (CsCl type), in which the boundary changes"], "method": "Plane-wave PAW r²SCAN, at a cutoff of 480 eV, with no spin–orbit coupling, zero-point energy, tunnelling or entropy. The periodic cell has 204 sites and one defect, 9.1 Å from its images. Its size is fixed, as are the atoms at its second boundary, 13.2 Å away. The perfect crystal's cell has 128 sites, and meshes that are about as dense. A learned potential proposed the defect's forms and the hops between them, some of several atoms at once, within about 4.5 Å of the boundary. An optimiser of ours then relaxed on r²SCAN's forces the forms that might be lowest, and the forms and saddles of the lowest routes, aiming at 0.03 eV/Å, on 4 k-points and with a Gaussian smearing of 0.25 eV. Those runs had no spin. It passed by those of the host's hops that the potential, corrected by the case's DFT results, put about 0.3 eV or more under their route's top. Hops in which atoms pass from site to site in a ring round the cell, or that take an antisite about half its width from the rest of the defect, were left out. Each relaxed hop was traced from end to end, in steps that move no atom by more than about 1 Å, so a short one may have no points but its ends and its top. No frequencies were calculated. Each energy is a single point on 24 k-points, with a search for lower electronic states, extrapolated from a smearing of 0.15 eV. There the program solves a few k-points and interpolates to the rest, and the search's trials take a coarser mesh. The other methods are such single points on r²SCAN's deciding structures, on 24 k-points, scaled to their own volume of NiAl: PBEsol (390 eV, lengths × 0.9993) and RPBE (390 eV, lengths × 1.0186). Lengths, charges and moments are r²SCAN's. A route is a chain of hops that carries Cl on without end, at least partly along the named direction, and its migration barrier is its highest point over that defect's lowest form. A guest and its vacancy or extra atom travel together, within about half the cell's width, so routes on which they part are left out. Of the host's atoms only Ni was sent from site to site, so forms and routes with antisites weren't sought, though any that turned up count. They could raise or lower the barrier. Each migration barrier counts from the lowest state in its own cell, so where the boundary binds the mover it can have a higher one than the crystal and still carry more.", "known_errors": "In random cases without a gap, a second search, twice as hard and on another potential, changed the easiest direction's value by 0.03 eV on average (2% of the mean value), and by over 0.1 eV in 4 of 32, and the other direction's by 0.02 eV on average (1% of the mean value), and by over 0.1 eV in 3 of 32. In tests, mostly of metals' grain boundaries, a new search in a cell of about twice the area changed the easiest direction's value by 0.15 eV on average (8% of the mean value), and by over 0.1 eV in 7 of 12, and the other direction's by 0.13 eV on average (6% of the mean value), and by over 0.1 eV in 3 of 11. One ordered boundary or interface at 0 K isn't a real one, which is more disordered and has many routes. ", "lab_check": "Too few measurements could be compared to pass or fail our migration barriers in conducting compounds. The mean error of r²SCAN was 1.56 eV for 3 loosely measured activation energies of guests in films of TiN (205% of their size, with all of ours too high). Such measurements disagree widely, and a film may have open gaps between its grains.", "clean_boundary": {"method": "r²SCAN", "crystal": "CsCl type", "sigma": 7, "disorientation_deg": 38.21, "energy_J_m2": 1.101, "excess_volume_A": 0.23, "work_of_separation_J_m2": 3.0, "roomiest_hole_radius_A": 1.91, "roomiest_hole_radius_in_the_bulk_A": 1.6, "repeat_in_coincidence_cells": 1, "found_by": "A search of 787 trials on interatomic potentials, ranked by the learned PET-MAD, varied the grains' slide, the boundary's number of atoms and its repeat, at the crystal's composition. r²SCAN relaxed the lowest candidates, and this is the lowest of those that ended soundly, or the simplest that ties with it."}, "doubts": ["Some of these results are doubtful; see the notes after them."], "in_the_perfect_crystal": [{"defect": "Cl in place of Ni, with one Ni vacancy", "searched": {"PET-MAD": {"starts": 20, "forms": 4, "paths": 14}, "r²SCAN": {"forms": 2, "paths": 1}}, "forms": [{"form": "A", "Cl": {"neighbours_A": {"Al": [2.33, 2.33, 2.34, 2.34]}, "next_atom_beyond_those_A": 3.0, "Voronoi_volume_A3": 14.9, "from_the_nearest_Ni_site_A": 0.77, "Bader_charge_e": -1.24}, "emptiest_Ni_site_before_it_was_emptied": {"neighbours_A": {"Al": [2.48, 2.48, 2.48, 2.48, 2.48, 2.48, 2.48, 2.48], "Ni": [2.86, 2.86, 2.86, 2.86, 2.86, 2.86]}, "next_atom_beyond_those_A": 4.05, "Voronoi_volume_A3": 11.7}, "nearest_atom_to_that_site_now_A": 2.09, "Cl_to_that_A": 2.09, "over_the_lowest_form_eV": {"r²SCAN": 0.0}}, {"form": "B", "Cl": {"neighbours_A": {"Al": [2.41, 2.44, 2.58, 2.58, 2.61, 2.61, 2.78, 2.81], "Ni": [2.82, 2.83, 2.95, 3.0, 3.14, 3.15]}, "next_atom_beyond_those_A": 3.77, "Voronoi_volume_A3": 13.3, "from_the_nearest_Ni_site_A": 0.26, "Bader_charge_e": -1.2}, "emptiest_Ni_site_before_it_was_emptied": {"neighbours_A": {"Al": [2.48, 2.48, 2.48, 2.48, 2.48, 2.48, 2.48, 2.48], "Ni": [2.86, 2.86, 2.86, 2.86, 2.86, 2.86]}, "next_atom_beyond_those_A": 4.05, "Voronoi_volume_A3": 11.7}, "nearest_atom_to_that_site_now_A": 2.33, "Cl_to_that_A": 4.31, "over_the_lowest_form_eV": {"r²SCAN": 0.52}}], "main_hops": [{"hop": 1, "between_forms": ["A", "B"], "atoms_that_move_A": [["Ni", 2.96], ["Cl", 0.97]], "Cl_at_the_top": {"neighbours_A": {"Al": [2.29, 2.31]}, "next_atom_beyond_those_A": 2.54, "Voronoi_volume_A3": 13.9}, "top_over_its_two_ends_eV": {"r²SCAN": [3.03, 2.51]}, "top_over_the_lowest_form_eV": {"r²SCAN": 3.03}}], "lowest_route_in_any_direction": {"hops_in_a_repeat": 5, "repeat_A": 2.86, "highest_hop": 1, "migration_barrier_eV": {"r²SCAN": 3.03, "PBEsol": 2.79, "RPBE": 2.58}}}], "at_the_boundary": [{"defect": "Cl in place of Ni, with one Ni vacancy", "searched": {"PET-MAD": {"starts": 292, "forms": 338, "paths": 994}, "r²SCAN": {"forms": 33, "paths": 22, "further_tops_looked_at": 12}}, "forms": [{"form": "A", "Cl": {"height_A": 0.67, "neighbours_A": {"Ni": [2.27], "Al": [2.29, 2.53]}, "next_atom_beyond_those_A": 2.94, "Voronoi_volume_A3": 18.5, "from_the_nearest_Ni_site_A": 1.4, "Bader_charge_e": -0.96}, "emptiest_Ni_site_before_it_was_emptied": {"height_A": 0.45, "neighbours_A": {"Al": [2.4, 2.43, 2.45, 2.47, 2.53, 2.54, 2.56], "Ni": [2.56, 2.71, 2.82, 2.87, 2.9, 2.94]}, "next_atom_beyond_those_A": 3.53, "Voronoi_volume_A3": 12.1}, "nearest_atom_to_that_site_now_A": 1.65, "Cl_to_that_A": 1.65, "host_atoms_well_off_their_sites": 2, "over_the_lowest_form_eV": {"r²SCAN": 0.0}}, {"form": "B", "Cl": {"height_A": 0.74, "neighbours_A": {"Ni": [2.21], "Al": [2.25]}, "next_atom_beyond_those_A": 2.77, "Voronoi_volume_A3": 17.7, "from_the_nearest_Ni_site_A": 1.36, "Bader_charge_e": -0.94}, "emptiest_Ni_site_before_it_was_emptied": {"height_A": 2.07, "neighbours_A": {"Al": [2.41, 2.44, 2.47, 2.48, 2.49, 2.53, 2.57], "Ni": [2.56, 2.73, 2.75, 2.81, 2.84, 3.01]}, "next_atom_beyond_those_A": 3.45, "Voronoi_volume_A3": 11.9}, "nearest_atom_to_that_site_now_A": 1.72, "Cl_to_that_A": 1.72, "host_atoms_well_off_their_sites": 2, "over_the_lowest_form_eV": {"r²SCAN": 0.12}}, {"form": "C", "Cl": {"height_A": 1.03, "neighbours_A": {"Ni": [2.38, 2.52, 2.79], "Al": [2.41, 2.45, 2.52, 2.69]}, "next_atom_beyond_those_A": 3.09, "Voronoi_volume_A3": 15.0, "from_the_nearest_Ni_site_A": 0.53, "Bader_charge_e": -1.04}, "emptiest_Ni_site_before_it_was_emptied": {"height_A": 1.37, "neighbours_A": {"Al": [2.38, 2.39, 2.44, 2.59, 2.61, 2.61, 2.86], "Ni": [2.66, 2.71, 2.83]}, "next_atom_beyond_those_A": 3.1, "Voronoi_volume_A3": 13.3}, "nearest_atom_to_that_site_now_A": 2.26, "Cl_to_that_A": 4.69, "over_the_lowest_form_eV": {"r²SCAN": 0.87}}, {"form": "D", "Cl": {"height_A": 1.08, "neighbours_A": {"Al": [2.34, 2.47], "Ni": [2.37, 2.37]}, "next_atom_beyond_those_A": 2.76, "Voronoi_volume_A3": 15.4, "from_the_nearest_Ni_site_A": 0.62}, "emptiest_Ni_site_before_it_was_emptied": {"height_A": 0.45, "neighbours_A": {"Al": [2.4, 2.43, 2.45, 2.47, 2.53, 2.54, 2.56], "Ni": [2.56, 2.71, 2.82, 2.87, 2.9, 2.94]}, "next_atom_beyond_those_A": 3.53, "Voronoi_volume_A3": 12.1}, "nearest_atom_to_that_site_now_A": 1.93, "Cl_to_that_A": 4.49, "over_the_lowest_form_eV": {"r²SCAN": 0.93}}, {"form": "E", "Cl": {"height_A": 0.53, "neighbours_A": {"Al": [2.24, 2.42], "Ni": [2.3]}, "next_atom_beyond_those_A": 2.73, "Voronoi_volume_A3": 16.7, "from_the_nearest_Ni_site_A": 1.15}, "emptiest_Ni_site_before_it_was_emptied": {"height_A": 0.45, "neighbours_A": {"Al": [2.4, 2.43, 2.45, 2.47, 2.53, 2.54, 2.56], "Ni": [2.56, 2.71, 2.82, 2.87, 2.9, 2.94]}, "next_atom_beyond_those_A": 3.53, "Voronoi_volume_A3": 12.1}, "nearest_atom_to_that_site_now_A": 1.47, "Cl_to_that_A": 4.36, "host_atoms_well_off_their_sites": 2, "over_the_lowest_form_eV": {"r²SCAN": 0.93}}, {"form": "F", "Cl": {"height_A": 0.02, "neighbours_A": {"Ni": [2.17, 2.22], "Al": [2.39, 2.48]}, "next_atom_beyond_those_A": 2.99, "Voronoi_volume_A3": 16.3, "from_the_nearest_Ni_site_A": 1.14}, "antisites": ["Ni on Al, 2.6 Å from the empty site"], "atoms_between_sites": ["Al", "Cl", "Ni"], "element_of_the_empty_site": "Ni", "emptiest_Ni_site_before_it_was_emptied": {"height_A": 2.07, "neighbours_A": {"Al": [2.41, 2.44, 2.47, 2.48, 2.49, 2.53, 2.57], "Ni": [2.56, 2.73, 2.75, 2.81, 2.84, 3.01]}, "next_atom_beyond_those_A": 3.45, "Voronoi_volume_A3": 11.9}, "nearest_atom_to_that_site_now_A": 2.3, "Cl_to_that_A": 2.49, "host_atoms_well_off_their_sites": 3, "over_the_lowest_form_eV": {"r²SCAN": 1.64}}, {"form": "G", "Cl": {"height_A": 0.37, "neighbours_A": {"Ni": [2.16], "Al": [2.31, 2.4, 2.46, 2.58]}, "next_atom_beyond_those_A": 2.94, "Voronoi_volume_A3": 15.8, "from_the_nearest_Ni_site_A": 1.43, "Bader_charge_e": -1.15}, "emptiest_Ni_site_before_it_was_emptied": {"height_A": 0.62, "neighbours_A": {"Al": [2.34, 2.4, 2.43, 2.47, 2.49, 2.49, 2.55], "Ni": [2.64, 2.73, 2.77, 2.83, 2.94, 2.94]}, "next_atom_beyond_those_A": 3.88, "Voronoi_volume_A3": 11.9}, "nearest_atom_to_that_site_now_A": 1.61, "Cl_to_that_A": 1.61, "host_atoms_well_off_their_sites": 1, "over_the_lowest_form_eV": {"r²SCAN": 1.68}}, {"form": "H", "Cl": {"height_A": 0.28, "neighbours_A": {"Ni": [2.22, 2.23], "Al": [2.27, 2.39]}, "next_atom_beyond_those_A": 2.77, "Voronoi_volume_A3": 14.6, "from_the_nearest_Ni_site_A": 1.3, "Bader_charge_e": -1.0}, "emptiest_Ni_site_before_it_was_emptied": {"height_A": 0.45, "neighbours_A": {"Al": [2.4, 2.43, 2.45, 2.47, 2.53, 2.54, 2.56], "Ni": [2.56, 2.71, 2.82, 2.87, 2.9, 2.94]}, "next_atom_beyond_those_A": 3.53, "Voronoi_volume_A3": 12.1}, "nearest_atom_to_that_site_now_A": 2.03, "Cl_to_that_A": 3.59, "over_the_lowest_form_eV": {"r²SCAN": 1.8}}, {"form": "I", "Cl": {"height_A": 1.33, "neighbours_A": {"Ni": [2.2, 2.45], "Al": [2.28, 2.57, 2.59]}, "next_atom_beyond_those_A": 2.94, "Voronoi_volume_A3": 15.9, "from_the_nearest_Ni_site_A": 0.8}, "emptiest_Ni_site_before_it_was_emptied": {"height_A": 1.37, "neighbours_A": {"Al": [2.38, 2.39, 2.44, 2.59, 2.61, 2.61, 2.86], "Ni": [2.66, 2.71, 2.83]}, "next_atom_beyond_those_A": 3.1, "Voronoi_volume_A3": 13.3}, "nearest_atom_to_that_site_now_A": 2.24, "Cl_to_that_A": 4.56, "host_atoms_well_off_their_sites": 1, "over_the_lowest_form_eV": {"r²SCAN": 1.97}}], "main_hops": [{"hop": 1, "between_forms": ["E", "D"], "atoms_that_move_A": [["Ni", 3.22], ["Cl", 1.28]], "Cl_at_the_top": {"height_A": 0.5, "neighbours_A": {"Ni": [2.18], "Al": [2.26, 2.3]}, "next_atom_beyond_those_A": 2.78, "Voronoi_volume_A3": 15.6, "Bader_charge_e": -1.04}, "top_over_its_two_ends_eV": {"r²SCAN": [0.99, 0.99]}, "top_over_the_lowest_form_eV": {"r²SCAN": 1.91}}, {"hop": 2, "between_forms": ["F", "one that isn't listed"], "atoms_that_move_A": [["Ni", 2.54], ["Al", 1.32]], "Ni_at_the_top": {"height_A": 1.75, "neighbours_A": {"Cl": [2.1], "Al": [2.31, 2.32, 2.43], "Ni": [2.32, 2.64, 2.83]}, "next_atom_beyond_those_A": 3.12, "Voronoi_volume_A3": 13.4, "Bader_charge_e": -1.07}, "top_over_the_lowest_form_eV": {"r²SCAN": 2.0}}, {"hop": 3, "between_forms": ["F", "B"], "atoms_that_move_A": [["Ni", 2.42], ["Al", 1.71], ["Cl", 0.82]], "Cl_at_the_top": {"height_A": 0.62, "neighbours_A": {"Ni": [2.2, 2.24], "Al": [2.35]}, "next_atom_beyond_those_A": 2.68, "Voronoi_volume_A3": 16.2, "Bader_charge_e": -0.88}, "top_over_its_two_ends_eV": {"r²SCAN": [0.42, 1.95]}, "top_over_the_lowest_form_eV": {"r²SCAN": 2.07}}, {"hop": 4, "between_forms": ["H", "G"], "atoms_that_move_A": [["Cl", 2.56]], "Cl_at_the_top": {"height_A": 0.3, "neighbours_A": {"Al": [2.23, 2.57, 2.58, 2.69, 2.76, 2.8], "Ni": [2.37, 2.82]}, "next_atom_beyond_those_A": 3.02, "Voronoi_volume_A3": 15.1, "Bader_charge_e": -1.12}, "top_over_its_two_ends_eV": {"r²SCAN": [0.32, 0.43]}, "top_over_the_lowest_form_eV": {"r²SCAN": 2.11}}, {"hop": 5, "between_forms": ["one that isn't listed", "one that isn't listed"], "atoms_that_move_A": [["Ni", 2.65]], "Ni_at_the_top": {"height_A": 1.99, "neighbours_A": {"Cl": [2.11], "Ni": [2.3], "Al": [2.34, 2.37, 2.57]}, "next_atom_beyond_those_A": 2.78, "Voronoi_volume_A3": 14.2, "Bader_charge_e": -0.8}, "top_over_the_lowest_form_eV": {"r²SCAN": 2.37}}, {"hop": 6, "between_forms": ["I", "C"], "atoms_that_move_A": [["Ni", 2.47]], "Ni_at_the_top": {"height_A": 0.64, "neighbours_A": {"Cl": [2.13], "Al": [2.22, 2.24, 2.38], "Ni": [2.53, 2.59]}, "next_atom_beyond_those_A": 2.75, "Voronoi_volume_A3": 12.6}, "top_over_its_two_ends_eV": {"r²SCAN": [0.47, 1.57]}, "top_over_the_lowest_form_eV": {"r²SCAN": 2.44}}], "lowest_route_along_[-111]": {"hops_in_a_repeat": 12, "repeat_A": {"[-111]": 4.96, "[1-45]": 0.0}, "highest_hop": 3, "migration_barrier_eV": {"r²SCAN": 2.07, "PBEsol": 1.92, "RPBE": 1.89}}, "lowest_route_along_[1-45]": {"hops_in_a_repeat": 20, "repeat_A": {"[-111]": 3.31, "[1-45]": 6.19}, "highest_hop": 6, "migration_barrier_eV": {"r²SCAN": 2.44, "PBEsol": 2.14, "RPBE": 2.15}}}], "result": {"in the perfect crystal": {"migration_barrier_eV": {"r²SCAN": 3.03, "PBEsol": 2.79, "RPBE": 2.58}}, "along [-111]": {"migration_barrier_eV": {"r²SCAN": 2.07, "PBEsol": 1.92, "RPBE": 1.89}}, "along [1-45]": {"migration_barrier_eV": {"r²SCAN": 2.44, "PBEsol": 2.14, "RPBE": 2.15}}, "segregation_energy_eV_negative_if_bound": {"r²SCAN": -1.91, "PBEsol": -1.62, "RPBE": -1.6}, "easiest_top_over_the_lowest_state_in_the_perfect_crystal_eV": {"r²SCAN": 0.15, "PBEsol": 0.3, "RPBE": 0.29}, "easiest_direction_less_the_perfect_crystal_eV": {"r²SCAN": -0.96, "PBEsol": -0.87, "RPBE": -0.69}, "agreement": "The methods agree on the sign. In r²SCAN, PBEsol and RPBE the migration barrier is lower along the boundary. They span 0.27 eV, or 28% of the largest.", "with_the_segregation_energy_counted": {"about": "That difference plus the segregation energy is the change in the activation energy of the flux that this defect carries, while it's dilute and in equilibrium with the perfect crystal. A strongly bound one soon fills its sites, and then gains less. Another defect may carry more.", "easiest_direction_less_the_perfect_crystal_eV": {"r²SCAN": -2.87, "PBEsol": -2.49, "RPBE": -2.29}, "agreement": "The methods agree on the sign. In r²SCAN, PBEsol and RPBE that flux has a lower activation energy along the boundary. They span 0.58 eV, or 20% of the largest."}, "log10_rates": {"about": "The common logarithm of (kT/h) exp(−E/kT), per second, with that migration barrier as E. The prefactor is assumed, and entropies and correlation are left out, so it may be off by a few powers of ten. It's for a defect that is already there.", "at_100_C": {"easiest direction": {"r²SCAN": -15.1, "PBEsol": -13.0, "RPBE": -12.6, "spread": 2.5}, "perfect crystal": {"r²SCAN": -28.0, "PBEsol": -24.8, "RPBE": -22.0, "spread": 6.0}}, "at_400_C": {"easiest direction": {"r²SCAN": -2.4, "PBEsol": -1.2, "RPBE": -1.0, "spread": 1.4}, "perfect crystal": {"r²SCAN": -9.5, "PBEsol": -7.7, "RPBE": -6.2, "spread": 3.3}}}}, "structures": {"of": "Cl in place of Ni, with one Ni vacancy, at the boundary, relaxed in r²SCAN", "cell_A": [[8.267, -6.1864, 0.0], [6.6136, 6.1864, 0.0], [0.0, 0.0, 26.4882]], "boundary_at_z_A": 13.24, "symbols": "Al Al Al Al Al Al Al Al Al Al Al Al Al Al Al Ni Ni Ni Ni Ni Ni Ni Ni Ni Ni Ni Ni Ni Ni Ni Al Al Al Al Al Al Al Al Al Al Al Al Al Al Al Al Al Al Al Al Al Al Al Al Al Al Al Al Al Al Al Al Al Al Al Al Al Al Al Al Al Al Al Al Al Al Al Al Al Al Al Al Al Al Al Al Al Al Al Al Al Al Al Al Al Al Al Al Al Al Al Al Al Al Al Al Al Al Al Al Al Al Al Al Al Al Al Ni Ni Ni Ni Ni Ni Ni Ni Ni Ni Ni Ni Ni Ni Ni Ni Ni Ni Ni Ni Ni Ni Ni Ni Ni Ni Ni Ni Ni Ni Ni Ni Ni Ni Ni Ni Ni Ni Ni Ni Ni Ni Ni Ni Ni Ni Ni Ni Ni Ni Ni Ni Ni Ni Ni Ni Ni Ni Ni Ni Ni Ni Ni Ni Ni Ni Ni Ni Ni Ni Ni Ni Ni Ni Ni Ni Ni Ni Ni Ni Ni Ni Ni Ni Ni Cl", "lowest_form_A": [[4.07, 5.17, 0.62], [4.09, 1.24, 1.09], [2.44, 1.02, 24.66], [2.53, 4.99, 24.97], [0.86, 2.94, 26.01], [9.03, 5.17, 0.62], [9.05, 1.24, 1.09], [7.4, 1.02, 24.66], [7.49, 4.99, 24.97], [5.82, 2.94, 26.01], [13.99, 5.17, 0.62], [14.01, 1.24, 1.09], [12.36, 1.02, 24.66], [12.45, 4.99, 24.97], [10.78, 2.94, 26.01], [1.58, 5.12, 0.62], [1.61, 1.28, 1.19], [5.0, 4.94, 24.97], [4.84, 0.95, 25.12], [3.29, 2.98, 26.04], [6.54, 5.12, 0.62], [6.57, 1.28, 1.19], [9.96, 4.94, 24.97], [9.8, 0.95, 25.12], [8.25, 2.98, 26.04], [11.5, 5.12, 0.62], [11.53, 1.28, 1.19], [14.92, 4.94, 24.97], [14.76, 0.95, 25.12], [13.21, 2.98, 26.04], [5.65, 3.43, 2.13], [2.42, 5.67, 2.78], [2.37, 1.65, 3.54], [4.04, 3.88, 4.3], [5.71, 6.08, 5.07], [0.74, 2.08, 5.81], [2.4, 4.3, 6.58], [2.39, 0.3, 7.35], [4.05, 2.51, 8.12], [5.75, 4.75, 8.9], [0.7, 0.71, 9.6], [2.45, 2.97, 10.4], [4.09, 5.14, 11.11], [4.06, 1.23, 11.79], [5.78, 3.22, 12.68], [2.57, 1.05, 13.89], [2.0, 5.52, 13.34], [1.01, 2.85, 15.41], [4.22, 0.52, 16.09], [4.24, 4.6, 16.86], [2.58, 2.32, 17.64], [0.93, 0.11, 18.36], [5.89, 4.12, 19.13], [4.22, 1.89, 19.91], [4.26, 5.87, 20.62], [2.57, 3.65, 21.42], [0.87, 1.41, 22.24], [5.92, 5.48, 22.89], [4.18, 3.07, 23.74], [10.6, 3.43, 2.12], [7.38, 5.67, 2.79], [7.33, 1.66, 3.55], [9.0, 3.87, 4.31], [10.67, 6.07, 5.07], [5.7, 2.09, 5.84], [7.37, 4.3, 6.62], [7.34, 0.31, 7.34], [9.02, 2.52, 8.14], [10.69, 4.74, 8.92], [5.67, 0.72, 9.58], [7.43, 2.96, 10.42], [9.06, 5.15, 11.38], [9.02, 1.19, 11.74], [10.76, 3.4, 12.72], [7.52, 1.02, 13.9], [7.43, 5.05, 14.29], [5.97, 2.74, 15.42], [9.2, 0.51, 16.02], [9.2, 4.58, 16.86], [7.55, 2.32, 17.59], [5.9, 0.14, 18.38], [10.85, 4.12, 19.16], [9.17, 1.88, 19.92], [9.22, 5.86, 20.62], [7.53, 3.66, 21.41], [5.83, 1.42, 22.23], [10.88, 5.49, 22.9], [9.13, 3.07, 23.74], [15.56, 3.43, 2.12], [12.34, 5.68, 2.79], [12.29, 1.66, 3.54], [13.96, 3.88, 4.28], [15.63, 6.08, 5.06], [10.66, 2.09, 5.82], [12.33, 4.31, 6.6], [12.3, 0.32, 7.32], [13.98, 2.53, 8.1], [15.63, 4.7, 8.82], [10.64, 0.76, 9.56], [12.36, 2.97, 10.45], [14.02, 5.12, 11.35], [13.96, 1.1, 11.79], [15.64, 3.3, 12.66], [12.44, 1.18, 13.97], [12.45, 4.98, 14.34], [10.91, 2.92, 15.47], [14.11, 0.54, 16.05], [14.2, 4.55, 16.88], [12.52, 2.37, 17.65], [10.84, 0.13, 18.39], [15.81, 4.11, 19.15], [14.14, 1.89, 19.92], [14.18, 5.88, 20.62], [12.49, 3.66, 21.43], [10.79, 1.41, 22.24], [15.84, 5.48, 22.9], [14.09, 3.07, 23.74], [3.12, 3.4, 2.06], [4.92, 5.7, 2.77], [4.84, 1.65, 3.52], [1.58, 3.87, 4.33], [3.23, 6.08, 5.05], [3.22, 2.08, 5.83], [4.88, 4.3, 6.59], [4.85, 0.31, 7.35], [1.57, 2.51, 8.11], [3.25, 4.71, 8.85], [3.16, 0.7, 9.65], [4.97, 3.0, 10.38], [1.55, 1.19, 11.76], [1.61, 5.14, 11.03], [5.06, 1.09, 13.92], [3.49, 2.7, 15.49], [1.7, 0.54, 16.04], [1.8, 4.56, 16.89], [5.05, 2.36, 17.64], [3.42, 0.12, 18.36], [3.41, 4.1, 19.16], [1.72, 1.89, 19.9], [1.8, 5.88, 20.68], [5.05, 3.62, 21.46], [3.31, 1.44, 22.18], [3.5, 5.42, 22.86], [1.69, 3.16, 23.67], [8.08, 3.4, 2.06], [9.87, 5.7, 2.77], [9.8, 1.66, 3.51], [6.54, 3.87, 4.35], [8.2, 6.07, 5.07], [8.18, 2.1, 5.86], [9.86, 4.29, 6.59], [9.81, 0.33, 7.33], [6.54, 2.54, 8.15], [8.22, 4.72, 8.94], [8.13, 0.64, 9.62], [9.92, 3.03, 10.44], [6.52, 1.14, 11.74], [6.63, 5.08, 11.37], [8.26, 3.26, 12.8], [9.93, 1.49, 13.94], [9.94, 4.95, 14.51], [8.42, 2.88, 15.36], [6.71, 0.47, 16.05], [6.74, 4.55, 16.78], [10.01, 2.35, 17.65], [8.38, 0.13, 18.34], [8.38, 4.08, 19.12], [6.68, 1.91, 19.88], [6.75, 5.88, 20.67], [10.01, 3.61, 21.47], [8.27, 1.45, 22.18], [8.46, 5.42, 22.86], [6.65, 3.17, 23.67], [13.03, 3.4, 2.05], [14.84, 5.71, 2.76], [14.76, 1.66, 3.51], [11.5, 3.87, 4.33], [13.15, 6.08, 5.06], [13.15, 2.1, 5.82], [14.8, 4.29, 6.54], [14.78, 0.32, 7.34], [11.5, 2.57, 8.12], [13.17, 4.7, 8.91], [13.08, 0.78, 9.57], [14.83, 2.97, 10.39], [11.44, 1.11, 11.83], [11.58, 5.18, 11.26], [13.23, 3.24, 12.77], [14.97, 1.23, 13.91], [14.89, 4.84, 14.52], [13.41, 2.84, 15.4], [11.63, 0.7, 16.17], [11.73, 4.59, 16.87], [14.98, 2.32, 17.64], [13.34, 0.14, 18.35], [13.33, 4.11, 19.17], [11.64, 1.91, 19.91], [11.71, 5.88, 20.68], [14.97, 3.62, 21.46], [13.23, 1.45, 22.18], [13.42, 5.44, 22.86], [11.61, 3.16, 23.67], [3.86, 4.29, 13.92]], "top_of_the_easiest_route_A": [[4.07, 5.17, 0.62], [4.09, 1.24, 1.09], [2.44, 1.02, 24.66], [2.53, 4.99, 24.97], [0.86, 2.94, 26.01], [9.03, 5.17, 0.62], [9.05, 1.24, 1.09], [7.4, 1.02, 24.66], [7.49, 4.99, 24.97], [5.82, 2.94, 26.01], [13.99, 5.17, 0.62], [14.01, 1.24, 1.09], [12.36, 1.02, 24.66], [12.45, 4.99, 24.97], [10.78, 2.94, 26.01], [1.58, 5.12, 0.62], [1.61, 1.28, 1.19], [5.0, 4.94, 24.97], [4.84, 0.95, 25.12], [3.29, 2.98, 26.04], [6.54, 5.12, 0.62], [6.57, 1.28, 1.19], [9.96, 4.94, 24.97], [9.8, 0.95, 25.12], [8.25, 2.98, 26.04], [11.5, 5.12, 0.62], [11.53, 1.28, 1.19], [14.92, 4.94, 24.97], [14.76, 0.95, 25.12], [13.21, 2.98, 26.04], [5.66, 3.43, 2.13], [2.43, 5.67, 2.78], [2.39, 1.65, 3.54], [4.06, 3.87, 4.3], [5.74, 6.07, 5.06], [0.77, 2.07, 5.79], [2.44, 4.29, 6.55], [2.43, 0.28, 7.34], [4.12, 2.5, 8.11], [5.81, 4.74, 8.88], [0.76, 0.7, 9.59], [2.52, 2.96, 10.38], [4.19, 5.14, 11.0], [4.12, 1.25, 11.79], [5.89, 3.25, 12.71], [2.62, 1.0, 13.88], [2.32, 5.56, 12.89], [0.93, 2.89, 15.47], [4.2, 0.6, 16.03], [4.16, 4.56, 16.84], [2.59, 2.32, 17.59], [0.91, 0.12, 18.34], [5.87, 4.12, 19.12], [4.2, 1.88, 19.9], [4.24, 5.87, 20.62], [2.55, 3.66, 21.44], [0.86, 1.4, 22.25], [5.91, 5.47, 22.88], [4.17, 3.07, 23.74], [10.61, 3.43, 2.12], [7.39, 5.66, 2.79], [7.35, 1.66, 3.54], [9.02, 3.87, 4.3], [10.7, 6.07, 5.08], [5.73, 2.08, 5.84], [7.41, 4.29, 6.63], [7.38, 0.31, 7.3], [9.06, 2.52, 8.13], [10.74, 4.74, 8.94], [5.72, 0.67, 9.64], [7.5, 2.95, 10.42], [9.2, 5.14, 11.42], [9.08, 1.15, 11.72], [10.8, 3.23, 12.76], [7.59, 1.06, 13.94], [7.54, 5.0, 14.28], [5.9, 2.75, 15.37], [9.17, 0.55, 16.14], [9.2, 4.59, 16.81], [7.53, 2.34, 17.59], [5.86, 0.13, 18.38], [10.83, 4.14, 19.13], [9.15, 1.9, 19.93], [9.2, 5.86, 20.6], [7.52, 3.66, 21.4], [5.82, 1.43, 22.22], [10.87, 5.5, 22.9], [9.12, 3.08, 23.74], [15.58, 3.43, 2.11], [12.35, 5.68, 2.78], [12.31, 1.65, 3.52], [13.97, 3.88, 4.26], [15.65, 6.09, 5.04], [10.69, 2.1, 5.81], [12.36, 4.3, 6.57], [12.35, 0.33, 7.3], [14.02, 2.52, 8.06], [15.66, 4.69, 8.72], [10.7, 0.75, 9.51], [12.41, 3.06, 10.44], [14.05, 5.1, 11.25], [14.05, 1.08, 11.76], [15.67, 3.33, 12.69], [12.5, 1.13, 13.95], [12.57, 4.88, 14.36], [10.9, 2.84, 15.47], [14.14, 0.59, 16.11], [14.17, 4.59, 16.85], [12.48, 2.36, 17.66], [10.84, 0.16, 18.43], [15.74, 4.1, 19.3], [14.11, 1.89, 19.94], [14.15, 5.88, 20.65], [12.48, 3.67, 21.44], [10.78, 1.43, 22.26], [15.83, 5.5, 22.91], [14.08, 3.06, 23.76], [3.13, 3.4, 2.06], [4.93, 5.7, 2.76], [4.86, 1.65, 3.52], [1.58, 3.86, 4.32], [3.26, 6.09, 5.03], [3.26, 2.07, 5.83], [4.92, 4.29, 6.58], [4.89, 0.3, 7.38], [1.63, 2.49, 8.08], [3.29, 4.69, 8.79], [3.2, 0.72, 9.62], [5.05, 2.97, 10.38], [1.61, 1.19, 11.75], [1.6, 5.09, 10.86], [1.98, 4.96, 14.97], [5.17, 0.91, 13.87], [5.2, 5.03, 14.6], [1.71, 0.56, 16.03], [1.7, 4.51, 17.2], [5.06, 2.35, 17.64], [3.39, 0.14, 18.3], [3.39, 4.08, 19.17], [1.7, 1.88, 19.89], [1.78, 5.9, 20.71], [5.02, 3.62, 21.42], [3.29, 1.45, 22.17], [3.49, 5.44, 22.87], [1.68, 3.16, 23.68], [8.09, 3.4, 2.06], [9.89, 5.7, 2.77], [9.82, 1.66, 3.5], [6.56, 3.86, 4.35], [8.23, 6.06, 5.07], [8.21, 2.1, 5.84], [9.89, 4.28, 6.59], [9.86, 0.33, 7.29], [6.59, 2.51, 8.16], [8.31, 4.71, 8.97], [8.18, 0.63, 9.58], [9.97, 2.99, 10.42], [6.64, 1.16, 11.77], [6.73, 5.08, 11.34], [8.37, 3.21, 12.78], [9.99, 1.29, 13.98], [10.02, 4.92, 14.44], [8.45, 2.84, 15.37], [6.66, 0.55, 16.08], [6.71, 4.55, 16.75], [9.99, 2.36, 17.67], [8.32, 0.12, 18.39], [8.35, 4.1, 19.1], [6.68, 1.9, 19.87], [6.73, 5.88, 20.65], [10.0, 3.63, 21.47], [8.25, 1.47, 22.18], [8.45, 5.42, 22.85], [6.64, 3.17, 23.66], [13.04, 3.4, 2.04], [14.85, 5.71, 2.75], [14.77, 1.65, 3.49], [11.51, 3.87, 4.31], [13.18, 6.08, 5.04], [13.18, 2.1, 5.79], [14.83, 4.27, 6.49], [14.82, 0.32, 7.34], [11.55, 2.59, 8.12], [13.23, 4.7, 8.82], [13.15, 0.81, 9.54], [14.89, 2.95, 10.35], [11.58, 1.16, 11.73], [11.74, 5.21, 11.9], [13.29, 3.16, 12.73], [15.03, 1.26, 13.93], [13.37, 2.81, 15.45], [11.66, 0.6, 16.13], [11.72, 4.61, 16.79], [14.96, 2.36, 17.69], [13.32, 0.14, 18.36], [13.28, 4.11, 19.17], [11.62, 1.94, 19.93], [11.68, 5.88, 20.68], [14.95, 3.61, 21.53], [13.21, 1.45, 22.2], [13.4, 5.44, 22.88], [11.6, 3.17, 23.68], [3.54, 3.8, 13.86]]}, "notes_on_the_results": {"doubts": ["For Cl in place of Ni, with one Ni vacancy, at the boundary: its route along [-111] passes a form with an atom on another element's site, and such routes weren't sought systematically.", "For Cl in place of Ni, with one Ni vacancy, at the boundary: its route along [1-45] passes a form with an atom on another element's site, and such routes weren't sought systematically."]}, "run_times": ["search for forms and paths on the learned potential PET-MAD (203 atoms): 8,151 s on 16 vCPUs (Intel Xeon).", "r²SCAN relaxations of forms, paths and saddles in the DFT code, 17 runs (203 atoms): 12 to 172 s each on one H100.", "force constants on the learned potential PET-MAD, from which DFT's optimiser starts, 15 runs (203 atoms): 57 to 488 s each on 8 vCPUs (AMD EPYC, Intel Xeon).", "search for forms and paths on the learned potential PET-MAD, 14 runs (127 to 203 atoms): 4 to 2,369 s each on 8 vCPUs (AMD EPYC, Intel Xeon).", "r²SCAN single point, with a search for lower electronic states, in the DFT code, 18 runs (127 to 203 atoms): 33 to 66 s each on one H100.", "PBEsol stresses of the perfect crystal, for its lattice, in the DFT code (2 atoms): 5 s on 16 vCPUs (AMD EPYC).", "PBEsol single point, with a search for lower electronic states, in the DFT code, 3 runs (203 atoms): 25 to 28 s each on one H100.", "RPBE stresses of the perfect crystal, for its lattice, in the DFT code (2 atoms): 7 s on 16 vCPUs (AMD EPYC).", "RPBE single point, with a search for lower electronic states, in the DFT code, 3 runs (203 atoms): 27 to 33 s each on one H100.", "r²SCAN single point, with a search for lower electronic states, in the DFT code, 2 runs (128 to 204 atoms): 32 to 51 s each on one H200.", "PBEsol single point, with a search for lower electronic states, in the DFT code, 3 runs (127 to 204 atoms): 138 to 490 s each on 16 vCPUs (AMD EPYC, Intel Xeon).", "RPBE single point, with a search for lower electronic states, in the DFT code, 3 runs (127 to 204 atoms): 76 to 622 s each on 16 vCPUs (AMD EPYC).", "r²SCAN relaxations of forms, paths and saddles in the DFT code, 3 runs (127 atoms): 383 to 468 s each on 8 vCPUs (AMD EPYC).", "PBEsol single point, with a search for lower electronic states, in the DFT code (128 atoms): 17 s on one H200.", "RPBE single point, with a search for lower electronic states, in the DFT code (128 atoms): 20 s on one H200."]}